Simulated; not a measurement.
{"series": "Adsorption of SiHMe3 on NHx-ended nitrides", "what_changes": "the nitride", "about": "These values are gathered from the members' own records, and the series may have further members that aren't given here. A pair of members is compared in the methods that have both. The methods disagree on it if two put it in opposite orders, each by more than any stated margin, and it's otherwise too close to tell if one is within that margin. Signs are counted likewise. A percentage is null where the mean size is within the margin. Agreement between methods doesn't show that they're right.", "quantities": [{"quantity": "adsorption energy, in eV", "methods_and_checks": ["Plane-wave PAW DFT, with one adsorbate in a periodic slab's cell. A learned potential proposed the poses, r²SCAN+rVV10 relaxed the best, and the other functionals took its lowest structure, which they relaxed again on metals and left as it was elsewhere, so another form may be lower in them. Each value is for the lowest structure found in which the adsorbate stays whole, counted from the clean slab and the free adsorbate, and is negative for binding. A member that reacted in every start, or in effect in its lowest structure, is missing. Reactions weren't searched for and no barrier was calculated, so a member with no remark on a lower product may be only metastable too. Members can also differ in their cell, as each one's coverage shows, and unlike surfaces in their slab's thickness and in how fully they're ended."], "members": [{"member": "AlN(0001), with NH₂ on three in four of the top Al atoms and NH₃ on the rest", "note": "1.0 per nm²; no bond to the surface; its class is unchecked against measurements", "r²SCAN+rVV10": -0.35, "rev-vdW-DF2": -0.31, "RPBE-D3": -0.4, "HSE06-D3": -0.39, "ωB97M-V": -0.41}, {"member": "β-Si₃N₄(0001) with 6.0 NH₂ and 6.0 NH per nm²", "note": "0.7 per nm²; no bond to the surface; its class is unchecked against measurements", "r²SCAN+rVV10": -0.42, "rev-vdW-DF2": -0.36, "RPBE-D3": -0.45, "HSE06-D3": -0.47, "ωB97M-V": -0.44}, {"member": "TiN(111), with a full layer of NH in the places of the next N", "note": "1.1 per nm²; no bond to the surface; its class is unchecked against measurements", "r²SCAN+rVV10": -0.45, "rev-vdW-DF2": -0.39, "vdW-DF2": -0.41}, {"member": "GaN(0001), with NH₂ on three in four of the top Ga atoms and NH₃ on the rest", "note": "1.0 per nm²; no bond to the surface; its class is unchecked against measurements", "r²SCAN+rVV10": -0.37, "rev-vdW-DF2": -0.32, "RPBE-D3": -0.37, "HSE06-D3": -0.41, "ωB97M-V": -0.4}, {"member": "θ-TaN(0001), with a full layer of NH in the places of the next N", "note": "1.1 per nm²; no bond to the surface; its class is unchecked against measurements", "r²SCAN+rVV10": -0.45, "rev-vdW-DF2": -0.39, "vdW-DF2": -0.41}], "agreement": {"margin": 0.05, "all methods": {"on_each_member's_sign": {"agree": 5, "disagree": 0}, "on_each_pair's_order": {"agree": 4, "disagree": 0, "too_close_to_tell": 6}}, "rev-vdW-DF2 against r²SCAN+rVV10": {"on_each_member's_sign": {"agree": 5, "disagree": 0}, "on_each_pair's_order": {"agree": 4, "disagree": 0, "too_close_to_tell": 6}, "mean_difference": 0.054, "mean_absolute_difference_as_percent_of_the_mean_size": 13.2, "mean_absolute_difference_in_changes_between_members_as_percent_of_their_mean_size": 17.9}, "RPBE-D3 against r²SCAN+rVV10": {"on_each_member's_sign": {"agree": 3, "disagree": 0}, "on_each_pair's_order": {"agree": 0, "disagree": 0, "too_close_to_tell": 3}, "mean_difference": -0.0267, "mean_absolute_difference_as_percent_of_the_mean_size": 7.0, "mean_absolute_difference_in_changes_between_members_as_percent_of_their_mean_size": null}, "HSE06-D3 against r²SCAN+rVV10": {"on_each_member's_sign": {"agree": 3, "disagree": 0}, "on_each_pair's_order": {"agree": 1, "disagree": 0, "too_close_to_tell": 2}, "mean_difference": -0.0433, "mean_absolute_difference_as_percent_of_the_mean_size": 11.4, "mean_absolute_difference_in_changes_between_members_as_percent_of_their_mean_size": null}, "ωB97M-V against r²SCAN+rVV10": {"on_each_member's_sign": {"agree": 3, "disagree": 0}, "on_each_pair's_order": {"agree": 0, "disagree": 0, "too_close_to_tell": 3}, "mean_difference": -0.0367, "mean_absolute_difference_as_percent_of_the_mean_size": 9.6, "mean_absolute_difference_in_changes_between_members_as_percent_of_their_mean_size": null}, "vdW-DF2 against r²SCAN+rVV10": {"on_each_member's_sign": {"agree": 2, "disagree": 0}, "on_each_pair's_order": {"agree": 0, "disagree": 0, "too_close_to_tell": 1}, "mean_difference": 0.04, "mean_absolute_difference_as_percent_of_the_mean_size": 8.9, "mean_absolute_difference_in_changes_between_members_as_percent_of_their_mean_size": null}}}]}